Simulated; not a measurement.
{"property": "nucleation of a metal on a surface: a small cluster, flat against heaped", "metal": "Sb", "atoms": 5, "substrate": "bare β-Si₃N₄(0001)", "series": ["Sb clusters on bare β-Si₃N₄(0001), by the number of atoms", "Clusters of 5 atoms on bare β-Si₃N₄(0001), by the metal", "Clusters of 5 Sb atoms, by the substrate"], "slab": "The slab was cut from the bulk crystal, with five atomic planes. Its lowest layers are held at the bulk's places, and their cut bonds are capped with H. Its top was annealed with the learned potential PET-MAD-S 1.6, and r²SCAN+rVV10 then chose among several forms. Its cell has 123 atoms. This is the cleaved face, whose threefold Si and twofold N atoms have states in the gap. The crystal's own narrow channels run straight through the slab, to its held back. So a structure in which the slab's atoms have moved far can count some of that gain as binding.", "method": "Plane-wave PAW DFT, with a dipole correction, a 2×2 k-mesh and 0.03 eV of Gaussian smearing, from which the energies are extrapolated to none. r²SCAN+rVV10 (cutoff 510 eV) chose the structures. PBEsol (510 eV) and rev-vdW-DF2 (510 eV) relaxed those again wherever they give a value, with no wider search. All are on r²SCAN+rVV10's lattice. In the DFT code each final energy had a search for lower electronic states with collinear spins, which doesn't try every magnetic order. There is no spin–orbit, zero-point or thermal term, and no vibrations were calculated. The free atom is in each method's lowest state, which needn't be the real atom's.", "search": "The learned potentials PET-MAD-S v1.6.0 and PET-OMat-S v1.0.0 (with D3) and a third one relaxed 510 random, grown and altered starts, and any that split or came within 4.3 Å of its periodic image was dropped. r²SCAN+rVV10 at 450 eV on a 1×1 k-mesh shifted off Γ began to relax 16 of their low structures, and went on with 5, of which 2 had the full settings. A potential also chose some of the relaxations' steps, but every structure here ends on DFT's own forces (at most 0.06 eV/Å, or 0.08 in the other relaxed methods).", "definitions": "A cluster is heaped if an atom sits on top of others, or stands over 1.2 Å above one and clearly further from the slab, so an upright one counts. Any other is called flat, and can be tilted, puckered or even three-dimensional. Either may be a saddle. One under which a bond of the slab has parted counts apart, as reacted. Reactions, alloying and defects weren't searched for. But for their difference, the energies are of the lower of flat and heaped, and a positive binding is a gain.", "known_errors": "This method missed our own marks against measurements. In r²SCAN+rVV10, dimers' binding on metals had a median error of 47% (0.09 eV; always guessing the measured median gives 34%), too strong in 6 of 14, with the right sign in 10 of 11 changes over 0.1 eV. Lone atoms' binding, nearly all on metals, had a median error of 26% (0.53 eV; always guessing the measured median gives 15%), too strong in 21 of 26, with the right sign in 48 of 62 changes over 0.1 eV. Whether the flat cluster of six is the lower gave the observed wetting in 50 of 59 pairs, and wrongly said 'wets' in 9 and 'does not wet' in 0, while guessing that metals alone are wetted gets 50. No nitride, silica or passivated face was among these. A search of twice the effort from another seed, on 25 random pairs of this sort, ended over 0.1 eV lower for 8 of 129 structures and as much higher for 1 (by at most 1.2 eV, or 11% of that one's binding against free atoms). It found 6 forms that the first hadn't, and missed 3. With a denser mesh (and a metal one layer thicker) or a wider sheet, the binding per atom of 12 clusters of four against free atoms moved by at most 0.09 eV (2%). Heaped less flat moved by at most 0.11 eV (10% of its mean size), but for one case whose new search missed the lowest heap, by 2.0 eV.", "energies_eV": {"heaped less flat, for the whole cluster (positive if flat is lower)": {"r²SCAN+rVV10": 0.7, "PBEsol": 0.84, "rev-vdW-DF2": 0.82}, "binding per atom, against lone adatoms": {"r²SCAN+rVV10": 0.61, "PBEsol": 0.62, "rev-vdW-DF2": 0.64}, "binding of the last atom, against a lone adatom": {"r²SCAN+rVV10": -0.56, "PBEsol": -0.48, "rev-vdW-DF2": -0.44}, "binding per atom, against free atoms": {"r²SCAN+rVV10": 3.68, "PBEsol": 3.92, "rev-vdW-DF2": 3.78}}, "agreement_on_the_sign": {"heaped less flat, for the whole cluster (positive if flat is lower)": "all 3 methods agree", "binding per atom, against lone adatoms": "all 3 methods agree"}, "structures_in_r²SCAN+rVV10": {"surface_cell_ang": [[13.16, 0.0], [-6.58, 11.4]], "flat": {"shape": "planar", "raised_atoms": 0, "distances_between_neighbours_ang": [3.01, 3.04, 3.35, 3.61, 3.66], "each_atom's_nearest_in_the_slab_ang": ["N 2.13", "N 2.10", "N 2.11", "N 2.18", "N 2.08"], "heights_over_the_clean_slab's_highest_atom_but_H_ang": [1.48, 1.46, 1.43, 1.47, 1.42], "largest_move_of_a_slab_atom_but_H_ang": 0.39, "bader_charge_e": 2.21, "atoms'_Hirshfeld_moments_muB": [0.0, 0.4, 0.1, 0.0, 0.2], "moment_of_the_cell_muB": 1.0, "highest_filled_and_lowest_empty_level_on_the_mesh_from_the_vacuum_eV": [-4.49, -3.85], "binding_within_the_cluster_lifted_off_and_frozen_eV": 5.68, "binding_of_that_frozen_cluster_to_the_slab_eV": 12.71, "distance_to_its_periodic_image_ang": 6.5, "atoms_from_its_middle_ang": ["Sb 0.43 -3.65 0.02", "Sb -0.33 -0.12 0.01", "Sb 2.87 -1.89 -0.02", "Sb -2.83 2.12 0.02", "Sb -0.14 3.55 -0.03"], "nearest_slab_atoms_ang": ["N -0.79 4.41 -1.81", "N 0.78 0.36 -1.71", "N 3.27 -3.04 -1.75", "N -0.78 -3.26 -1.68", "N -3.37 0.89 -1.70", "Si 2.19 -4.39 -1.71", "Si -1.50 -1.73 -1.66", "Si 2.48 0.15 -1.65", "Si -4.08 3.95 -1.64", "Si 2.16 3.25 -1.69", "Si -0.41 3.43 -3.19", "Si -2.87 1.70 -3.17", "Si -0.13 0.47 -3.15", "Si 3.75 -2.16 -3.14", "Si -0.46 -4.20 -3.11", "Si -1.77 5.73 -1.98", "N -1.21 -0.91 -3.17", "N 3.01 -0.58 -3.15", "N 1.27 -4.40 -3.18"]}, "heaped": {"shape": "three-dimensional", "raised_atoms": 1, "distances_between_neighbours_ang": [2.8, 2.85, 2.86, 2.89], "each_atom's_nearest_in_the_slab_ang": ["N 2.08", "N 2.13", "N 2.12", "N 3.88", "Si 2.60"], "heights_over_the_clean_slab's_highest_atom_but_H_ang": [1.34, 1.4, 1.42, 2.95, 2.16], "largest_move_of_a_slab_atom_but_H_ang": 0.4, "bader_charge_e": 1.65, "atoms'_Hirshfeld_moments_muB": [0.7, 0.0, 0.0, 0.1, 0.0], "moment_of_the_cell_muB": 1.0, "highest_filled_and_lowest_empty_level_on_the_mesh_from_the_vacuum_eV": [-5.06, -3.72], "binding_within_the_cluster_lifted_off_and_frozen_eV": 7.07, "binding_of_that_frozen_cluster_to_the_slab_eV": 10.61, "distance_to_its_periodic_image_ang": 8.4, "atoms_from_its_middle_ang": ["Sb -0.44 3.00 -0.51", "Sb -0.63 -2.90 -0.45", "Sb 2.73 -0.21 -0.43", "Sb 0.32 -0.69 1.10", "Sb -1.98 0.80 0.30"], "nearest_slab_atoms_ang": ["N 0.21 1.91 -2.17", "N 2.44 -1.50 -2.09", "N -1.54 -1.89 -2.09", "Si 1.89 1.61 -2.09", "Si -2.25 -0.33 -2.02", "Si 1.42 -2.88 -2.05", "Si -1.16 -2.75 -3.54", "Si 3.01 -0.74 -3.54", "Si -0.82 1.88 -3.54", "Si 1.70 4.69 -2.28", "N -1.84 3.27 -3.48", "N 2.58 3.25 -1.88", "N -4.05 -0.56 -1.90", "N -1.63 5.68 -2.10", "N 0.57 -2.96 -3.57", "N 2.34 0.86 -3.58", "N 0.10 -5.77 -2.08"]}}, "lone_adatom": {"binding_against_the_free_atom_eV": {"r²SCAN+rVV10": 3.07, "PBEsol": 3.31, "rev-vdW-DF2": 3.13}, "in_r²SCAN+rVV10": {"each_atom's_nearest_in_the_slab_ang": ["N 2.10, N 2.37"], "heights_over_the_clean_slab's_highest_atom_but_H_ang": [1.03], "largest_move_of_a_slab_atom_but_H_ang": 0.41, "bader_charge_e": 0.9, "atoms'_Hirshfeld_moments_muB": [0.0], "moment_of_the_cell_muB": 1.0, "highest_filled_and_lowest_empty_level_on_the_mesh_from_the_vacuum_eV": [-5.34, -3.35]}}, "free_atom's_unpaired_electrons": {"r²SCAN+rVV10": 3.0, "PBEsol": 3.0, "rev-vdW-DF2": 3.0, "HSE06+D3(BJ)": 3.0}, "clean_slab_in_r²SCAN+rVV10": {"band_edges_from_the_vacuum_on_a_3x3_mesh_through_Gamma_eV": [-6.19, -3.34]}, "other_runs": "Those of the lone adatom, the clean slab and the other references are in this pair's record of two atoms, and each smaller cluster's in its own.", "notes_on_the_results": {"doubts": ["With 3 Sb, a flat structure that was about 1.8 eV lower on the rough settings didn't keep that form as it was relaxed further. So the flat one that is left lies high, and the energies that would rest on it are left out."]}, "run_times": ["relaxations with a learned potential, and not DFT, 5 runs (128 atoms): 1 to 25 s each on one shared H100.", "search for a cluster's structures on the learned potential PET-MAD-S v1.6.0 (128 atoms): 724 s on 8 vCPUs (AMD EPYC).", "search for a cluster's structures on the learned potential PET-OMat-S v1.0.0 (128 atoms): 541 s on 8 vCPUs (Intel Xeon).", "r²SCAN+rVV10 points of a first look at a cluster, in the DFT code, 4 runs (128 atoms): 11 to 22 s each on one H100.", "r²SCAN+rVV10 points of a first look at a cluster (first steps chosen on PET-MAD-S v1.6.0, corrected to them), in the DFT code, 7 runs (128 atoms): 21 to 33 s each on one H100.", "r²SCAN+rVV10 points of a first look at a cluster (first steps chosen on PET-OMat-S v1.0.0, corrected to them), in the DFT code, 5 runs (128 atoms): 18 to 24 s each on one H100.", "r²SCAN+rVV10 points that relax a cluster, in the DFT code (128 atoms): 10 s on one H100.", "r²SCAN+rVV10 points that relax a cluster (first steps chosen on PET-MAD-S v1.6.0, corrected to them), in the DFT code, 2 runs (128 atoms): 27 to 31 s each on one H100.", "r²SCAN+rVV10 points that relax a cluster (first steps chosen on PET-OMat-S v1.0.0, corrected to them), in the DFT code, 2 runs (128 atoms): 27 to 29 s each on one H100.", "r²SCAN+rVV10 points that relax a cluster, with the search for lower states, in the DFT code (128 atoms): 31 s on one H100.", "r²SCAN+rVV10 points that relax a cluster, with the search for lower states (first steps chosen on PET-MAD-S v1.6.0, corrected to them), in the DFT code (128 atoms): 25 s on one H100.", "PBEsol points that relax a cluster, with the search for lower states, in the DFT code (128 atoms): 24 s on one H100.", "rev-vdW-DF2 points that relax a cluster, with the search for lower states, in the DFT code (128 atoms): 20 s on one H100.", "r²SCAN+rVV10 single points of a cluster lifted off its slab, with the search for lower states, in the DFT code, 2 runs (5 atoms): 14 to 18 s each on one H100.", "PBEsol points that relax a cluster, with the search for lower states (first steps chosen on PET-MAD-S v1.6.0, corrected to them), in the DFT code (128 atoms): 39 s on one H100.", "rev-vdW-DF2 points that relax a cluster, with the search for lower states (first steps chosen on PET-MAD-S v1.6.0, corrected to them), in the DFT code (128 atoms): 33 s on one H100."]}